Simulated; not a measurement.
{"formula": "Cu2Cr3SnS8", "space_group": "R-3m", "property": "plasma frequency and Fermi velocity", "method": {"name": "r²SCAN", "program": "The DFT code and BoltzTraP2 26.3.1", "known_error": "In our tests on 28 metals, its plasma frequencies missed the measured ones by 13% in the median and were mostly too high, most of all in the magnets Fe and FeSn, at 1.7 and 2.6 times the measured."}, "notes": ["BoltzTraP2 interpolated the bands from 396 irreducible k-points. The sums over the Fermi surface are at 300 K, without spin–orbit coupling. The plasma frequency is Drude's, unscreened. All electrons are taken to have one mean free path λ, which isn't calculated. Correlations that make electrons heavier are left out.", "These are the figures of the magnetic order that is given, and can change much with that order.", "The remaining notes are on the crystal's structure and ground state.", "Without a U, r²SCAN can turn an insulating sulfide or selenide with moments into a metal, as r²SCAN did GaV₄S₈ in our tests, though most such metals had no gap in HSE06 either.", "r²SCAN can give a metal moments that are too large, or that the real one lacks, and can choose the wrong order."], "values": {"plasma_frequency_eV": 1.32, "rms_fermi_velocity_1e5_m_per_s": 1.73, "resistivity_times_mean_free_path_1e-16_ohm_m2": 51.6, "lowest_plasma_frequency_eV": 0.84, "highest_plasma_frequency_eV": 1.51, "resistivity_times_mean_free_path_along_best_axis_1e-16_ohm_m2": 39.2, "resistivity_times_mean_free_path_along_worst_axis_1e-16_ohm_m2": 139}, "structure": {"cell": {"a": 7.039, "c": 17.609}, "sites": [["Cu", "6c", 0, 0, 0.3709], ["Cr", "9d", 0.5, 0, 0.5], ["Sn", "3a", 0, 0, 0], ["S", "6c", 0, 0, 0.2415], ["S", "18h", 0.162, 0.838, 0.0904]], "relaxed_in": "r²SCAN", "starting_structure": "a guess, made by putting other elements into another crystal's structure, and relaxing or resizing it with learned potentials"}, "ground_state": {"method": "r²SCAN", "program": "dft", "energy_above_hull_meV_per_atom": 6, "magnetic_order": "antiferromagnetic"}, "notes_on_the_results": {"notes": ["The plasma frequency is 1.51 eV in the ab plane and 0.84 along c, with a root mean square of 1.32. On their own k-mesh, these sums have 0.40 states per eV and atom at the Fermi level.", "The resistivity times λ is 39.2 × 10⁻¹⁶ Ω m² in the ab plane and 139 along c, with a harmonic mean of 51.6.", "The remaining notes are on the crystal's structure and ground state.", "The ground state's Fermi level lies about 0.3 eV below a gap of about 0.7 eV, with 2 holes between them for every 28 atoms."]}, "run_times": {"this_property": ["r²SCAN single point with band energies, 8 runs (28 atoms, 196 k-points, spin-polarised): from 25 s (bands at 28 k-points) to 3.1 min (bands at 320 k-points) on 16 vCPUs, summing to 15 min.", "BoltzTraP2, band interpolation and Boltzmann transport, 4 runs (28 atoms, 14 bands): from 3 s (28 irreducible k-points) to 6 s (396 irreducible k-points) on 4 vCPUs (AMD EPYC), summing to 15 s.", "Together these used 4.0 vCPU-hours."]}}